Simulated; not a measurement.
{"material": "Fm-3m HoAs(100) on Fm-3m PbF₂(110)", "family": "metals on semiconductors and insulators", "design": {"substrate": "PbF2", "film": "HoAs", "fit": 1}, "method": "One abrupt interface between two stoichiometric slabs in vacuum, at 0 K, with the film strained to the substrate. Indices are on the axes of each space group's standard setting. Each crystal was relaxed beforehand in r²SCAN+rVV10 in VASP. The learned potential PET-MAD ranked its faces and endings, and with D3 chose the arrangement, and but for magnetic metals and some other magnets set the film's thinning and inner displacements and each slab's far face, which DFT holds as they are. r²SCAN+rVV10 in our DFT code (PAW, 480 eV, dipole correction) relaxed up to 6 Å on each side of the interface, and the same atoms of each slab alone, for up to three pairs of endings. The values are those of the pair with the highest work of separation less the cost of its two cuts, which is the potential's less what the bare slabs gain in DFT. Band edges are those of the unstrained bulk crystals in HSE06, plus any spin–orbit shift, lined up by the atoms' potentials in each slab's middle, and followed to the interface along any field there. The spin–orbit shifts of PbF₂ are HSE06's own, on that build. They're how far the whole zone's edges move, against the mean potential, when the coupling is turned on.", "check_against_measurements": {"summary": "The barriers were compared with published measurements on 249 pairs, whatever face was measured and with a pair's two barriers related by its measured gap, and were 0.45 eV off for electrons and 0.53 for holes (root mean square), with the largest misses on wide gaps. Their differences between two substrates under one metal beat predicting none, though for electrons only narrowly without the gaps of over 5 eV, but those between two metals on one substrate didn't: they were 0.44 eV off against 0.38, though 70% of those measured at 0.2 eV or more had the right sign. The works were compared with those of 62 pairs, mostly from liquid drops on ceramics or glass and then raised by 28% (the median by which the solid metals' calculated surface energies exceed their liquids' measured surface tensions), and were 0.76 J/m² too high on average, most of all on nitrides, SiC and diamond, and their differences were worse than predicting none (1.04 against 0.54 J/m²). The dipole is unchecked. Where two metals' barriers were calculated to differ by 0.65 eV or more, the measured difference was typically a third of that, so a ranking of metals is the calculation's, and may not hold in real contacts. The 25 electron barriers that were calculated at 0.6 eV or less, with 1.5 eV or more for holes, were 0.5 eV too low on average. About a fifth of the library was added after this comparison: most of its magnets, ordered alloys and semimetals, every crystal of over 24 atoms, and those with Pr, Nd or a noble gas. Eleven electron barriers with those metals, seven of them Cr's, were then 0.77 eV off, or 0.43 without Cr on BN, which was 2.2 eV too low. Three more were stopped unfinished.", "properties": {"electron barrier": {"bar": "missed, with an error in a change of substrate of 0.63 eV, against a bar of 0.40 and 1.31 for predicting no change", "least_change_taken_as_resolved": "0.65 eV"}, "hole barrier": {"bar": "missed, with an error in a change of substrate of 0.80 eV, against a bar of 0.40 and 1.71 for predicting no change", "least_change_taken_as_resolved": "0.8 eV"}}, "failed": {"a barrier's change between two metals on one substrate": "an error of 0.44 eV, against a bar of 0.40 and 0.38 for predicting no change", "work of separation": "an error in a change of 1.04 J/m², against a bar of 0.45 and 0.54 for predicting no change"}}, "known_limit": "Against measurements of liquid metals on crystals with a gap, this method's works of separation did worse than predicting no change. They are those of ideal, clean faces, and can be many times the measured ones, above all on diamond, SiC and nitrides. Where our DFT code holds a lanthanide's 4f shell in the core, it uses pslibrary's PAW files with an added f projector. That projector was set by agreement with VASP, so a repeat in VASP isn't wholly independent. Our DFT code often warns that a k-mesh, which is shifted off Γ, lacks the crystal's symmetry. For 107 bulk crystals with that warning, the HSE06 gaps were within 0.1 eV of VASP's. Its effect on the slabs is untested.", "warnings": ["The 4f electrons of Ho are held in the core, as for a trivalent atom, by pslibrary's PAW files with an added f projector that was set by agreement with VASP.", "Nothing tests how far the two crystals would react in time, or whether this interface could be grown. Other faces, endings or oxygen contents can give very different values."], "caution": "Some of these results are doubtful; see the notes after them.", "substrate": {"formula": "PbF2", "space_group": "Fm-3m", "lattice_lengths_A": [5.894, 5.894, 5.894], "face": "(110)", "cells_in_the_ending": 1, "outer_planes_before_relaxing": "PbF₂, PbF₂ at 2.1 Å", "on_the_relaxed_bare_face": "each element's outermost atom lies at a depth of 0.0 Å for Pb and 0.1 Å for F", "hse06_gap_eV": 5.32, "r2scan_rvv10_gap_without_spin_orbit_coupling_eV": 4.88, "spin_orbit_coupling_included": true, "bare_ionisation_energy_eV": 7.14, "bare_electron_affinity_eV": 1.81}, "film": {"formula": "HoAs", "space_group": "Fm-3m", "lattice_lengths_A": [5.763, 5.763, 5.763], "face": "(100)", "cells_in_the_ending": 1, "outer_planes_before_relaxing": "HoAs, HoAs at 2.9 Å", "on_the_relaxed_bare_face": "each element's outermost atom lies at a depth of 0.0 Å for As and 0.2 Å for Ho", "note": "The lattice lengths are the unstrained crystal's, and the bare levels the strained film's.", "bare_work_function_eV": 3.97}, "fit": "3 cells of HoAs(100) on 2 of PbF₂(110), with [011] along [1-10], in 49.1 Å² and 78 atoms; the film is strained by +2.3% and −3.6% in the plane and +0.5% along its normal", "values": {"electron_barrier_eV": 0.82, "hole_barrier_eV": 4.51, "work_of_separation_J_per_m2": 1.16, "shortest_distance_across_A": 2.23, "interface_dipole_eV": 1.34}, "standard_errors": {}, "definitions": {"electron_barrier_eV": "The substrate's conduction edge less the Fermi level.", "hole_barrier_eV": "The Fermi level less the substrate's valence edge.", "work_of_separation_J_per_m2": "The energy to part the interface into two relaxed slabs, with the film still strained.", "shortest_distance_across_A": "The shortest distance between an atom of the substrate and one of the film.", "interface_dipole_eV": "How far joining raises the film's levels against the substrate's, from where a common vacuum level puts them."}, "search": ["the learned potential PET-MAD, with D3's dispersion, relaxed 32 placings, and has a work of separation of 1.18 J/m² for this one", "PbF₂ ends, before relaxing and in one cell of its face, in PbF₂, PbF₂ at 2.1 Å", "HoAs ends, before relaxing and in one cell of its face, in HoAs, HoAs at 2.9 Å", "the potential has no spin, and was given Y in place of Ho"], "other_endings": [], "bonding": "shortest distance across 2.23 Å (Ho–F, the film's atom first); contacts within 1.17 times their covalent radii and 0.7 Å of both atoms' shortest: Ho–F 8.1 per nm² at 2.23–2.28 Å, As–Pb 4.1 per nm² at 2.80 Å", "structure": {"cell_A": [[4.168, 0.0, 0.0], [0.0, 11.787, 0.0], [0.0, 0.0, 43.2]], "symbols": "Pb F F Pb F F Pb F F Pb F F Pb F F Pb F F Pb F F Pb F F Pb F F Pb F F Pb F F Pb F F Pb F F Pb F F Pb F F Pb F F Pb F F Pb F F Ho As Ho As Ho As Ho As Ho As Ho As Ho As Ho As Ho As Ho As Ho As Ho As", "substrate_atoms": 54, "positions_from_the_learned_potential_A": [[4.15, 11.78, 7.5], [2.09, 1.39, 7.57], [2.08, 4.5, 7.55], [2.08, 2.95, 9.38], [4.16, 4.49, 9.4], [4.17, 1.4, 9.41], [4.16, 11.78, 11.63], [2.08, 1.46, 11.62], [2.09, 4.43, 11.61], [2.08, 2.95, 13.69], [0.0, 4.42, 13.69], [0.0, 1.47, 13.69], [0.0, 0.0, 15.77], [2.08, 1.47, 15.77], [2.08, 4.42, 15.77], [2.08, 2.95, 17.85], [0.0, 4.42, 17.85], [0.0, 1.47, 17.85], [4.16, 0.01, 19.93], [2.09, 1.55, 20.05], [2.09, 4.35, 20.06], [2.08, 2.95, 21.99], [0.0, 4.36, 21.97], [0.0, 1.53, 21.97], [4.16, 11.68, 24.14], [2.07, 1.15, 24.72], [2.07, 4.74, 24.72], [4.15, 5.89, 7.5], [2.09, 7.28, 7.57], [2.08, 10.39, 7.55], [2.08, 8.84, 9.38], [4.16, 10.38, 9.4], [4.17, 7.29, 9.41], [4.16, 5.89, 11.63], [2.08, 7.35, 11.62], [2.09, 10.32, 11.61], [2.08, 8.84, 13.69], [0.0, 10.31, 13.69], [0.0, 7.37, 13.69], [0.0, 5.89, 15.77], [2.08, 7.37, 15.77], [2.08, 10.31, 15.77], [2.08, 8.84, 17.85], [0.0, 10.31, 17.85], [0.0, 7.37, 17.85], [4.17, 5.89, 19.93], [2.09, 7.33, 19.97], [2.08, 10.35, 19.97], [2.08, 8.84, 21.97], [4.17, 10.26, 21.97], [4.17, 7.41, 21.97], [4.16, 6.0, 24.14], [2.07, 7.57, 24.33], [2.07, 10.11, 24.34], [4.16, 2.94, 35.55], [2.08, 4.91, 35.7], [2.08, 4.9, 32.74], [4.16, 2.94, 32.71], [4.16, 2.94, 29.83], [2.08, 4.92, 29.85], [2.07, 4.85, 26.97], [4.16, 2.94, 26.95], [4.16, 10.8, 35.55], [2.08, 0.98, 35.7], [2.08, 0.98, 32.74], [4.16, 10.8, 32.71], [4.16, 10.77, 29.8], [2.08, 0.96, 29.85], [2.07, 1.04, 26.97], [4.16, 10.78, 26.87], [4.16, 6.87, 35.55], [2.08, 8.84, 35.7], [2.08, 8.83, 32.74], [4.16, 6.87, 32.71], [4.16, 6.91, 29.8], [2.08, 8.84, 29.75], [2.07, 8.84, 26.26], [4.16, 6.9, 26.87]], "relaxed_positions_A": [[4.15, 11.78, 7.5], [2.09, 1.39, 7.57], [2.08, 4.5, 7.55], [2.08, 2.95, 9.38], [4.16, 4.49, 9.4], [4.17, 1.4, 9.41], [4.16, 11.78, 11.63], [2.08, 1.46, 11.62], [2.09, 4.43, 11.61], [2.08, 2.95, 13.69], [0.0, 4.42, 13.69], [0.0, 1.47, 13.69], [0.0, 0.0, 15.77], [2.08, 1.47, 15.77], [2.08, 4.42, 15.77], [2.08, 2.95, 17.85], [0.0, 4.42, 17.85], [0.0, 1.47, 17.85], [4.17, 0.01, 19.96], [2.08, 1.55, 20.03], [2.08, 4.34, 20.03], [2.08, 2.95, 22.0], [0.0, 4.32, 21.88], [0.0, 1.56, 21.86], [4.16, 11.69, 24.16], [2.08, 1.12, 24.7], [2.08, 4.77, 24.7], [4.15, 5.89, 7.5], [2.09, 7.28, 7.57], [2.08, 10.39, 7.55], [2.08, 8.84, 9.38], [4.16, 10.38, 9.4], [4.17, 7.29, 9.41], [4.16, 5.89, 11.63], [2.08, 7.35, 11.62], [2.09, 10.32, 11.61], [2.08, 8.84, 13.69], [0.0, 10.31, 13.69], [0.0, 7.37, 13.69], [0.0, 5.89, 15.77], [2.08, 7.37, 15.77], [2.08, 10.31, 15.77], [2.08, 8.84, 17.85], [0.0, 10.31, 17.85], [0.0, 7.37, 17.85], [4.17, 5.89, 19.97], [2.08, 7.35, 19.95], [2.08, 10.34, 19.95], [2.08, 8.84, 21.99], [4.17, 10.25, 21.92], [4.17, 7.44, 21.93], [4.16, 5.98, 24.16], [2.08, 7.59, 24.3], [2.08, 10.09, 24.3], [4.16, 2.95, 35.43], [2.08, 4.91, 35.58], [2.08, 4.91, 32.63], [4.16, 2.94, 32.6], [4.16, 2.94, 29.74], [2.08, 4.92, 29.77], [2.08, 4.85, 26.93], [4.16, 2.94, 26.83], [4.16, 10.81, 35.43], [2.08, 0.98, 35.58], [2.08, 0.98, 32.63], [4.16, 10.8, 32.6], [4.16, 10.77, 29.73], [2.08, 0.97, 29.77], [2.08, 1.04, 26.93], [4.16, 10.78, 26.81], [4.16, 6.88, 35.43], [2.08, 8.84, 35.58], [2.08, 8.84, 32.63], [4.16, 6.87, 32.6], [4.16, 6.91, 29.73], [2.08, 8.84, 29.65], [2.08, 8.84, 26.2], [4.16, 6.9, 26.81]], "largest_force_eV_per_A": 0.05}, "notes_on_the_results": {"warnings": ["HoAs has few states at its Fermi level, which its faces, strain or doping can therefore move, and it's calculated without spin–orbit coupling.", "The comparison with measurements had no search of the whole zone, and took every spin–orbit shift from r²SCAN, so it doesn't test how the edges of PbF₂ are found here."]}, "run_times": ["structure search with the learned potential PET-MAD and D3 (78 atoms): 196 s on 16 vCPUs (AMD EPYC).", "r²SCAN+rVV10 potentials and edges of a bulk crystal in our DFT code (3 atoms): 5 s on 16 vCPUs (AMD EPYC).", "HSE06 band edges of a bulk crystal in our DFT code (3 atoms): 6 s on 16 vCPUs (AMD EPYC).", "r²SCAN+rVV10 relaxation of a slab in our DFT code, 3 runs (24 to 78 atoms): 28 to 224 s each on 16 vCPUs (Intel Xeon).", "r²SCAN+rVV10 single point of a slab in our DFT code (78 atoms): 321 s on 60 vCPUs (Intel Xeon).", "r²SCAN+rVV10 single point of a slab in our DFT code, 2 runs (24 to 54 atoms): 55 to 128 s each on 16 vCPUs (AMD EPYC).", "HSE06 band edges of PbF₂, at listed points and over the zone, in our DFT code (3 atoms): 8 s on 16 vCPUs (AMD EPYC).", "HSE06 band edges of PbF₂ over the zone, without and with spin–orbit coupling, each started from r²SCAN, in our DFT code (3 atoms): 28 s on 16 vCPUs (Intel Xeon)."]}